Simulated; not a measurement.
{"subject": "a clean grain boundary", "material": "TaC (rock salt)", "boundary": "Σ9 (111)/(-1-15)[1-10] asymmetric tilt boundary", "method": "Plane-wave PAW DFT in our DFT code, at 0 K, without vibrations or spin–orbit coupling. The cell is a periodic bicrystal of 60 atoms, with two equivalent boundaries about 13 Å apart. r²SCAN relaxed its atoms (to 0.01 eV/Å, from a shaken start in place of the program's test for saddles) and its third vector, with the other two held at r²SCAN's bulk lattice. The boundary's energy is the bicrystal's excess over the perfect crystal, on the same k-points in the plane. The work of separation is the energy to part one boundary into two faces in the same repeat, so it has no plastic work and no larger reconstruction. The faces are as the cut leaves them, and may keep part of the boundary. r²SCAN relaxed the faces on a coarser mesh, and their energy is on the bicrystal's. The values in PBEsol and RPBE are single points on r²SCAN's structures, scaled evenly to each method's own bulk volume. The bicrystal's mesh has 138 k-points, a Gaussian smearing of 0.15 eV is extrapolated to none, and the smooth cutoff's middle is 450 eV in r²SCAN, 450 eV in PBEsol and 450 eV in RPBE. The search for lower electronic states was on for these energies.", "search": "Potentials only proposed the structures. 1,248 trials, many with annealing, varied the grains' slide and the boundary's number of atoms, in repeats of up to 2 coincidence cells, at the crystal's own composition. Most ran on the learned potential NEP89, and the learned potential PET-MAD ranked the best. The first two searches, which were independent, ended on the same energy. r²SCAN relaxed 4 candidates, and this is the lowest that ended soundly, or the simplest within 0.003 J/m² plus 0.7% of it. The cut is the weakest that the potential found among 33 flat and wavy ones, with the two weakest compared in r²SCAN.", "lab_check": "Our energies of conducting compounds' boundaries have no lab check, as we found no usable measurement.", "our_tests": "These are of samples from all our crystals. Of 62 boundaries searched again, about three times as long and from other seeds, 4 fell by 3 to 5% in energy and no other by over 1%. In 30, grains 1.7 times as thick changed the energy by 1.3% on average (at most 6.5%), and the excess volume by 0.03 Å (10% of its mean). Relaxing 13 again, with no symmetry and the program's own tolerances and test for saddles, left 12 within 0.5%, while one grain of the other transformed. On six, VASP's r²SCAN was within 3% of our DFT code's in the work of separation, and in the energy within 4%, or 0.003 J/m² for a twin of 0.02.", "doubts": ["Its work of separation is an upper bound, as a larger repeat or a further search may find a weaker cut."], "geometry": {"disorientation_deg": 38.9, "lower_grain's_directions": {"x": "[1-10]", "y": "[11-2]"}, "r²SCAN_lattice_constants_A": [4.462, 4.462, 4.462], "in_series": ["the misorientation of the (114) twin, on other planes through [1-10], at 35.3° (the plane's inclination to (114))"]}, "boundary_energy_J_m2": {"r²SCAN": 2.046, "PBEsol": 2.082, "RPBE": 1.834}, "work_of_separation_J_m2": {"r²SCAN": 3.97, "PBEsol": 4.46, "RPBE": 3.4}, "agreement": "The methods agree on the sign of the boundary's energy, and span 12% of r²SCAN's value. The methods agree on the sign of the work of separation, and span 27% of r²SCAN's value.", "r²SCAN_plain_faces": {"about": "r²SCAN relaxed the perfect crystal's slab, 14 Å thick or more and in its smallest repeat, at the flat cut on this plane that the potential found weakest. Where the grains' planes differ, it's the mean of their two slabs. They weren't rebuilt, and here lie well above the faces that the boundary's own cut leaves. The work to those faces is the work of that cleaving less the boundary's energy.", "work_of_cleaving_the_perfect_crystal_J_m2": 6.76, "work_of_separation_to_those_faces_J_m2": 4.71}, "r²SCAN_form": {"about": "A bond joins unlike atoms within 2.79 Å, so any between like atoms go uncounted. An atom is disturbed if its nearest shells, of twelve or more atoms, lie, as a root mean square, over a tenth of the shortest bond from their places in either grain. A hole's radius is the distance from its middle to the nearest nucleus. Counts are for one boundary.", "excess_volume_A3_per_A2": 0.33, "repeat_in_coincidence_cells": 1, "repeat's_area_A2": 25.9, "the_boundary's_plane_is": "no mirror or glide plane", "disturbed_atoms_per_nm2": 50.3, "net_bonds_missing_per_nm2": 11.6, "bonds_cut_in_separation_per_nm2": 30.9, "shortest_distances_A": {"bicrystal": {"C–C": 1.5, "C–Ta": 2.03, "Ta–Ta": 2.89}, "bulk": {"C–C": 3.16, "C–Ta": 2.23, "Ta–Ta": 3.16}}, "roomiest_hole's_radius_A": {"bicrystal": 2.18, "bulk": 1.93}}, "r²SCAN_sites": {"about": "The 12 most disturbed of the boundary's unlike sites, and then the bulk's.", "columns": ["element", "height_over_the_boundary_A", "in_each_repeat", "bonds", "shortest_bond_A", "mean_bond_A", "voronoi_volume_A3", "bader_charge_e"], "rows": [["Ta", -0.27, 1, 4, 2.03, 2.09, 12.9, 1.66], ["Ta", 0.36, 1, 6, 2.23, 2.27, 13.3, 1.64], ["C", -1.0, 1, 5, 2.32, 2.38, 11.5, -1.25], ["C", -1.35, 1, 5, 2.03, 2.17, 12.2, -1.79], ["C", 0.42, 1, 5, 2.23, 2.34, 10.8, -1.35], ["C", -1.18, 1, 6, 2.11, 2.31, 12.3, -1.86], ["Ta", -2.52, 1, 6, 2.11, 2.24, 11.2, 1.97], ["Ta", 1.37, 1, 6, 2.09, 2.31, 11.9, 1.86], ["C", 1.75, 1, 6, 2.11, 2.2, 10.6, -2.05], ["C", 2.48, 1, 6, 2.2, 2.22, 11.0, -2.09], ["Ta", -2.54, 1, 6, 2.2, 2.28, 11.8, 1.93], ["Ta", -2.66, 1, 6, 2.16, 2.24, 11.1, 1.9], ["Ta", "bulk", null, 6, 2.23, 2.23, 11.1, 2.01], ["C", "bulk", null, 6, 2.23, 2.23, 11.1, -2.01]]}, "r²SCAN_other_forms": [{"repeat_in_coincidence_cells": 1, "boundary_energy_J_m2": 2.245, "excess_volume_A3_per_A2": 0.2}, {"repeat_in_coincidence_cells": 1, "boundary_energy_J_m2": 2.259, "excess_volume_A3_per_A2": 0.24}], "r²SCAN_structure": {"about": "The relaxed bicrystal, in Cartesian Å. One boundary lies at z = 13.21, and the other at about 0.", "cell": [[3.155, 0.0, 0.0], [1.578, 8.197, 0.0], [0.0, 0.95, 26.416]], "atoms": ["C 0.79 0.16 0.00", "Ta 2.37 1.73 0.07", "Ta 2.37 4.87 0.69", "C 0.79 0.63 1.42", "C 3.94 5.95 1.60", "C 2.37 3.16 1.77", "Ta 2.37 1.40 2.94", "Ta 2.37 6.81 2.96", "Ta 0.79 4.07 3.09", "C 3.94 7.75 4.21", "C 0.79 2.25 4.25", "C 2.37 5.04 4.27", "Ta 0.79 0.46 5.47", "Ta 3.94 5.94 5.49", "Ta 2.37 3.20 5.51", "C 2.37 1.36 6.80", "C 0.79 4.10 6.82", "C 2.37 6.84 6.83", "Ta 2.37 5.00 8.13", "Ta 0.79 2.25 8.14", "Ta 3.94 7.74 8.16", "C 2.37 3.16 9.36", "C 3.94 5.95 9.38", "C 0.79 0.44 9.42", "Ta 0.79 4.13 10.55", "Ta 2.37 1.38 10.67", "Ta 2.37 6.80 10.69", "C 2.37 5.04 11.86", "C 0.79 2.25 12.03", "C 3.94 7.57 12.21", "Ta 2.37 3.32 12.94", "Ta 2.37 6.47 13.56", "C 3.94 8.04 13.63", "Ta 0.79 1.20 14.57", "C 2.37 2.72 14.96", "Ta 0.79 4.26 15.42", "C 2.37 5.78 15.68", "Ta 3.94 7.23 16.18", "C 0.79 0.61 16.58", "Ta 2.37 2.13 17.03", "C 0.79 3.64 17.49", "Ta 2.37 5.17 17.86", "C 3.94 6.70 18.29", "Ta 2.37 8.24 18.68", "C 2.37 1.53 19.20", "Ta 0.79 3.04 19.61", "C 2.37 4.57 20.02", "Ta 3.94 6.10 20.44", "C 2.37 7.62 20.85", "Ta 2.37 0.91 21.36", "C 0.79 2.45 21.76", "Ta 2.37 3.97 22.19", "C 3.94 5.51 22.56", "Ta 2.37 7.02 23.02", "C 3.94 8.54 23.47", "Ta 0.79 1.91 23.86", "C 2.37 3.37 24.36", "Ta 0.79 4.89 24.63", "C 2.37 6.42 25.09", "Ta 3.94 7.94 25.47"]}, "run_times": ["search for the boundary's low forms, on the learned potential NEP89 (in LAMMPS) and the learned potential PET-MAD, 2 runs: 708 to 808 s each on 16 vCPUs (AMD EPYC).", "r²SCAN relaxation of the bulk, in our DFT code (2 atoms): 16 s on 16 vCPUs (AMD EPYC).", "r²SCAN relaxation of one form of the boundary, with single points of it and of the perfect crystal, in our DFT code, 3 runs (60 to 74 atoms): 703 to 1,107 s each on 16 vCPUs (AMD EPYC 9755, Intel Xeon 6975P-C).", "r²SCAN relaxation of one form of the boundary, with single points of it and of the perfect crystal, in our DFT code (132 atoms): 1,488 s on 32 vCPUs (AMD EPYC 9755).", "r²SCAN single points of the bicrystal and the perfect crystal, in our DFT code, 2 runs (36 to 60 atoms): 1,902 to 2,938 s each on 16 vCPUs (Intel Xeon).", "search for the weakest cut, on the learned potential PET-MAD (60 atoms): 40 s on 16 vCPUs (Intel Xeon).", "r²SCAN relaxation and single point of the cleaved cell, in our DFT code, 3 runs (34 to 60 atoms): 1,219 to 3,144 s each on 16 vCPUs (AMD EPYC, Intel Xeon).", "PBEsol relaxation of the bulk, in our DFT code (2 atoms): 16 s on 16 vCPUs (AMD EPYC).", "PBEsol single points of the bicrystal and the perfect crystal, in our DFT code (60 atoms): 517 s on 16 vCPUs (AMD EPYC).", "PBEsol single point of the cleaved cell, in our DFT code (60 atoms): 804 s on 16 vCPUs (Intel Xeon).", "RPBE relaxation of the bulk, in our DFT code (2 atoms): 18 s on 16 vCPUs (AMD EPYC).", "RPBE single points of the bicrystal and the perfect crystal, in our DFT code (60 atoms): 1,606 s on 16 vCPUs (Intel Xeon).", "RPBE single point of the cleaved cell, in our DFT code (60 atoms): 448 s on 16 vCPUs (AMD EPYC).", "r²SCAN single points of the bicrystal and the perfect crystal, in our DFT code, in which at least one calculation stopped for want of memory: 1,373 s on 16 vCPUs (Intel Xeon).", "r²SCAN single points of the bicrystal and the perfect crystal, in our DFT code (74 atoms): 144 s on one H100.", "search for the perfect crystal's weakest flat cut, on the learned potential PET-MAD (12 atoms): 28 s on 8 vCPUs (AMD EPYC).", "r²SCAN relaxation and single point of the cleaved cell, in our DFT code (12 atoms): 241 s on 8 vCPUs (Intel Xeon)."]}